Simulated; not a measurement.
{"property": "segregation of a dopant, solute or vacancy to a planar fault", "host": "SiC", "host_structure": "zinc-blende", "fault": "antiphase boundary on (1 1 0)", "guest": "Sc on a site of Si, at a charge of −1", "series": ["Guests on sites of Si at the antiphase boundary on (1 1 0) in zinc-blende SiC"], "definition": "A segregation energy is that of the cell with the guest at a site, less that with it at the reference, 8.5 Å from the fault's middle. A negative one means that the fault binds the guest. The two elements change places across the boundary, so that as built like atoms bond, as many of each. As the clean fault relaxed, its two sides moved 0.4 Å sideways from the ideal structure's. The cell has a uniform background of opposite charge, and no free carriers. The record is for this charge alone, which needn't be the stable one.", "method": "r²SCAN, with plane waves and PAW, in a fixed periodic cell of 352 sites, in which the faults lie 17 Å apart and the guest 10.7 Å from its images. The learned potential PET-MAD, which knows no charge, relaxed 23 starts, with the guest or its neighbours pushed off each site. r²SCAN relaxed every atom, from each ideal site, shaken and without symmetry. The plane waves faded out smoothly about a cutoff of 390 eV, with Gaussian smearing of 0.01 eV, and energies are taken to zero width. The k-mesh was 2×2×1, shifted off Γ. The DFT code's search for lower electronic states ran on each final structure, and included magnetic ones. HSE06 and PBEsol repeated the main sites as single points on r²SCAN's structures, at 390 and 390 eV. The structures were scaled by 1.000 for PBEsol, which brings the pure host to that functional's own volume. There is no spin–orbit coupling, and no vibration or temperature. Neighbours are listed out to 2.30 Å, or to 1.22 times the nearest one's distance if that is more.", "known_errors": "No segregation energy has been checked against a measurement. Wider or longer cells moved ten guests' energies by 0.003 eV (3%) on average, and at most by 0.019. A search with about three times the starts, and harder shakes, changed one of 32 cases drawn at random by over 0.01 eV: an interstitial H, by 0.08. None of those guests had a lone pair.", "doubts": ["Some of these results are doubtful; see the notes after them."], "segregation_energy_on_the_site_nearest_the_fault's_middle_eV": {"r2SCAN": 0.792, "HSE06": 0.778, "PBEsol": 0.55}, "agreement": "The methods agree on the sign. They span 0.242, or 34% of their mean size.", "lowest_site_near_the_fault": {"height_ang": -2.32, "segregation_energy_eV": {"r2SCAN": -0.488, "HSE06": -0.45, "PBEsol": -0.51}}, "sites": [{"height_ang": -0.87, "segregation_energy_eV": {"r2SCAN": 0.792, "HSE06": 0.778, "PBEsol": 0.55}, "r2SCAN": {"without_the_guest": {"neighbours_ang": "1 C at 1.869, 2 C at 1.894, 1 Si at 2.290"}, "neighbours_ang": "2 C at 2.092, 1 C at 2.145, 1 Si at 2.486", "move_off_the_site_ang": 0.22, "gap_on_a_mesh_that_misses_the_band_edges_eV": 0.56}}, {"height_ang": -2.32, "segregation_energy_eV": {"r2SCAN": -0.488, "HSE06": -0.45, "PBEsol": -0.51}, "r2SCAN": {"without_the_guest": {"neighbours_ang": "2 C at 1.884, 1 C at 1.900, 1 C at 1.925"}, "neighbours_ang": "2 C at 2.115, 1 C at 2.135, 1 C at 2.180", "move_off_the_site_ang": 0.13, "gap_on_a_mesh_that_misses_the_band_edges_eV": 0.73}}, {"height_ang": -3.91, "segregation_energy_eV": {"r2SCAN": 0.144}, "r2SCAN": {"without_the_guest": {"neighbours_ang": "1 C at 1.866, 1 C at 1.881, 2 C at 1.886"}, "neighbours_ang": "1 C at 2.096, 3 C at 2.102", "move_off_the_site_ang": 0.02, "gap_on_a_mesh_that_misses_the_band_edges_eV": 0.92}}, {"height_ang": -5.43, "segregation_energy_eV": {"r2SCAN": -0.079}, "r2SCAN": {"without_the_guest": {"neighbours_ang": "2 C at 1.886, 1 C at 1.891, 1 C at 1.899"}, "neighbours_ang": "2 C at 2.103, 1 C at 2.113, 1 C at 2.122", "move_off_the_site_ang": 0.03, "gap_on_a_mesh_that_misses_the_band_edges_eV": 1.08}}, {"height_ang": -6.98, "segregation_energy_eV": {"r2SCAN": 0.118}, "r2SCAN": {"without_the_guest": {"neighbours_ang": "2 C at 1.882, 2 C at 1.887"}, "neighbours_ang": "4 C at 2.101", "move_off_the_site_ang": 0.01, "gap_on_a_mesh_that_misses_the_band_edges_eV": 1.13}}, {"height_ang": 8.52, "role": "the reference", "stands_at_eV": 0.0, "r2SCAN": {"without_the_guest": {"neighbours_ang": "4 C at 1.888"}, "neighbours_ang": "2 C at 2.102, 2 C at 2.110", "move_off_the_site_ang": 0.01, "gap_on_a_mesh_that_misses_the_band_edges_eV": 1.21}}], "clean_fault_r2SCAN": {"energy_mJ_per_m2": 2265, "expansion_along_the_normal_ang": 0.091, "volume_for_each_site_ang3": 10.39}, "perfect_crystal_r2SCAN": {"space_group": "F-43m (216)", "unstrained_cell_to_which_the_indices_refer": {"a_ang": 4.356, "b_ang": 4.356, "c_ang": 4.356, "alpha": 90.0, "beta": 90.0, "gamma": 90.0}, "bulk_modulus_at_fixed_shape_and_sites_GPa": 227, "unstrained_gap_eV": 1.72}, "structures_r2SCAN": {"about": "The atoms are those nearest the guest, in Å from it, with z along the fault's normal.", "cell_ang": [[6.161, -8.713, 0.0], [6.161, 8.713, 0.0], [0.0, 0.0, 34.066]], "at_a_height_of_-0.87_ang": ["Sc 0.000 0.000 0.000", "C -1.783 1.095 0.018", "C 1.782 1.096 0.018", "C 0.000 -1.329 -1.684", "Si 0.000 -1.783 1.733", "C 1.532 1.587 1.530", "C -1.534 1.587 1.531", "Si -1.582 2.048 -1.553", "Si 1.582 2.049 -1.554", "Si 3.107 -0.165 -0.109", "Si -3.108 -0.165 -0.108", "Si 0.000 -0.183 -3.115", "Si -0.001 2.692 1.649", "Si -1.523 -2.340 -1.549", "Si 1.523 -2.340 -1.549", "C -0.001 -0.617 3.224", "Si 1.531 0.462 3.097", "Si -1.533 0.462 3.098"], "at_the_reference": ["Sc 0.000 0.000 0.000", "C 1.707 -1.228 0.000", "C -1.707 -1.228 0.000", "C 0.000 1.197 -1.738", "C 0.000 1.197 1.738", "Si 1.537 2.180 -1.573", "Si 1.537 2.180 1.573", "Si -1.537 2.180 -1.573", "Si -1.537 2.180 1.573", "Si 3.100 -0.038 0.000", "Si -3.100 -0.038 0.000", "Si 1.566 -2.211 -1.536", "Si 1.566 -2.211 1.536", "Si -1.566 -2.211 -1.536", "Si -1.566 -2.211 1.536", "Si 0.000 0.005 -3.124", "Si 0.000 0.005 3.124"]}, "notes_on_the_results": {"doubts": ["The two farthest sites differ by 0.118 eV, or 15% of the largest energy near the fault, so the reference is that uncertain."]}, "run_times": ["r²SCAN relaxation of the perfect crystal, in the DFT code (2 atoms): 8 s on 8 vCPUs (AMD EPYC).", "a search of a boundary's structures on the learned potential PET-MAD (44 atoms): 53 s on 16 vCPUs (Intel Xeon).", "r²SCAN relaxation of a fault, with single points of it and of the perfect crystal, in the DFT code (44 atoms): 201 s on 16 vCPUs (AMD EPYC).", "a search of a guest's sites and forms on the learned potential PET-MAD (352 atoms): 242 s on 16 vCPUs (AMD EPYC).", "r²SCAN runs of the wide cell without a guest, in the DFT code, 2 runs (352 atoms): 26 to 88 s each on 16 vCPUs (AMD EPYC, Intel Xeon).", "r²SCAN relaxation and single point of a guest at one site, in the DFT code, 6 runs (352 atoms): 340 to 1,458 s each on 16 vCPUs (AMD EPYC, Intel Xeon).", "HSE06 single points on r²SCAN's structures, in the DFT code (352 atoms): 2,945 s on 32 vCPUs (AMD EPYC 9755).", "PBEsol search for the perfect crystal's volume, in the DFT code (2 atoms): 3 s on 8 vCPUs (AMD EPYC).", "PBEsol single points on r²SCAN's structures, in the DFT code, 3 runs (352 atoms): 169 to 264 s each on 16 vCPUs (AMD EPYC, Intel Xeon)."]}